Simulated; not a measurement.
{"material": "Pm-3m LaPb₃(110) on Pnma LaYO₃(100)", "family": "metals on semiconductors and insulators", "design": {"substrate": "LaYO3", "film": "LaPb3", "fit": 1}, "method": "One abrupt interface between two stoichiometric slabs in vacuum, at 0 K, with the film strained to the substrate. Indices are on the axes of each space group's standard setting. Each crystal was relaxed beforehand in r²SCAN+rVV10 in VASP. The learned potential PET-MAD ranked its faces and endings, and with D3 chose the arrangement, and but for magnetic metals and some other magnets set the film's thinning and inner displacements and each slab's far face, which DFT holds as they are. r²SCAN+rVV10 in our DFT code (PAW, 480 eV, dipole correction) relaxed up to 6 Å on each side of the interface, and the same atoms of each slab alone, for up to three pairs of endings. The values are those of the pair with the highest work of separation less the cost of its two cuts, which is the potential's less what the bare slabs gain in DFT. Band edges are those of the unstrained bulk crystals in HSE06, plus any spin–orbit shift from r²SCAN in VASP, lined up by the atoms' potentials in each slab's middle, and followed to the interface along any field there.", "check_against_measurements": {"summary": "The barriers were compared with published measurements on 249 pairs, whatever face was measured and with a pair's two barriers related by its measured gap, and were 0.45 eV off for electrons and 0.53 for holes (root mean square), with the largest misses on wide gaps. Their differences between two substrates under one metal beat predicting none, though for electrons only narrowly without the gaps of over 5 eV, but those between two metals on one substrate didn't: they were 0.44 eV off against 0.38, though 70% of those measured at 0.2 eV or more had the right sign. The works were compared with those of 62 pairs, mostly from liquid drops on ceramics or glass and then raised by 28% (the median by which the solid metals' calculated surface energies exceed their liquids' measured surface tensions), and were 0.76 J/m² too high on average, most of all on nitrides, SiC and diamond, and their differences were worse than predicting none (1.04 against 0.54 J/m²). The dipole is unchecked. Where two metals' barriers were calculated to differ by 0.65 eV or more, the measured difference was typically a third of that, so a ranking of metals is the calculation's, and may not hold in real contacts. The 25 electron barriers that were calculated at 0.6 eV or less, with 1.5 eV or more for holes, were 0.5 eV too low on average. About a fifth of the library was added after this comparison: most of its magnets, ordered alloys and semimetals, every crystal of over 24 atoms, and those with Pr, Nd or a noble gas. Eleven electron barriers with those metals, seven of them Cr's, were then 0.77 eV off, or 0.43 without Cr on BN, which was 2.2 eV too low. Three more were stopped unfinished.", "properties": {"electron barrier": {"bar": "missed, with an error in a change of substrate of 0.63 eV, against a bar of 0.40 and 1.31 for predicting no change", "least_change_taken_as_resolved": "0.65 eV"}, "hole barrier": {"bar": "missed, with an error in a change of substrate of 0.80 eV, against a bar of 0.40 and 1.71 for predicting no change", "least_change_taken_as_resolved": "0.8 eV"}}, "failed": {"a barrier's change between two metals on one substrate": "an error of 0.44 eV, against a bar of 0.40 and 0.38 for predicting no change", "work of separation": "an error in a change of 1.04 J/m², against a bar of 0.45 and 0.54 for predicting no change"}}, "known_limit": "Against measurements of liquid metals on crystals with a gap, this method's works of separation did worse than predicting no change. They are those of ideal, clean faces, and can be many times the measured ones, above all on diamond, SiC and nitrides.", "warnings": ["Nothing tests how far the two crystals would react in time, or whether this interface could be grown. Other faces, endings or oxygen contents can give very different values."], "caution": "Some of these results are doubtful; see the notes after them.", "substrate": {"formula": "LaYO3", "space_group": "Pnma", "lattice_lengths_A": [6.075, 8.487, 5.868], "face": "(100)", "cells_in_the_ending": 1, "outer_planes_before_relaxing": "O₂, LaO at 0.8 Å, Y₂ at 1.2 Å, LaO at 1.5 Å", "on_the_relaxed_bare_face": "each element's outermost atom lies at a depth of 0.0 Å for O, 0.6 Å for La and 0.8 Å for Y", "hse06_gap_eV": 6.36, "r2scan_rvv10_gap_without_spin_orbit_coupling_eV": 4.99, "spin_orbit_coupling_included": true, "bare_ionisation_energy_eV": 6.52, "bare_electron_affinity_eV": 0.17}, "film": {"formula": "LaPb3", "space_group": "Pm-3m", "lattice_lengths_A": [4.921, 4.921, 4.921], "face": "(110)", "cells_in_the_ending": 1, "outer_planes_before_relaxing": "LaPb, Pb₂ at 1.7 Å", "on_the_relaxed_bare_face": "each element's outermost atom lies at a depth of 0.0 Å for Pb and 0.5 Å for La", "note": "The lattice lengths are the unstrained crystal's, and the bare levels the strained film's.", "bare_work_function_eV": 3.29}, "fit": "3 cells of LaPb₃(110) on 2 of LaYO₃(100), with [1-11] along [010], in 99.6 Å² and 168 atoms; the film is strained by −0.4% and −2.6% in the plane and +2.1% along its normal", "values": {"electron_barrier_eV": 2.34, "hole_barrier_eV": 4.01, "work_of_separation_J_per_m2": 1.09, "shortest_distance_across_A": 2.24, "interface_dipole_eV": 0.78}, "standard_errors": {}, "definitions": {"electron_barrier_eV": "The substrate's conduction edge less the Fermi level.", "hole_barrier_eV": "The Fermi level less the substrate's valence edge.", "work_of_separation_J_per_m2": "The energy to part the interface into two relaxed slabs, with the film still strained.", "shortest_distance_across_A": "The shortest distance between an atom of the substrate and one of the film.", "interface_dipole_eV": "How far joining raises the film's levels against the substrate's, from where a common vacuum level puts them."}, "search": ["the learned potential PET-MAD, with D3's dispersion, relaxed 32 placings of 3 pairs of endings, and has a work of separation of 1.16 J/m² for this one", "LaYO₃ ends, before relaxing and in one cell of its face, in O₂, LaO at 0.8 Å, Y₂ at 1.2 Å, LaO at 1.5 Å", "LaPb₃ ends, before relaxing and in one cell of its face, in LaPb, Pb₂ at 1.7 Å"], "other_endings": ["in the same DFT with LaPb₃ ending in Pb, LaPb at 1.7 Å (the cut goes through a plane of Pb₂, and leaves it partly filled, with Pb), which ranks 0.23 J/m² behind: electron barrier 2.53 eV, hole barrier 3.82 eV, dipole +1.15 eV and work of separation 0.86 J/m², with a bare work function of 3.85 eV for LaPb₃ and La–O nearest across (its joined cell's furthest atom, of Pb, moved 2.36 Å; less sure, for a rearranged joined cell and a rearranged bare slab)", "in the same DFT with LaPb₃ ending in Pb₂, LaPb at 1.7 Å, which ranks 0.30 J/m² behind: electron barrier 2.92 eV, hole barrier 3.44 eV, dipole +0.93 eV and work of separation 0.78 J/m², with a bare work function of 4.02 eV for LaPb₃ and Pb–O nearest across (its joined cell's furthest atom, of O, moved 0.63 Å)"], "bonding": "shortest distance across 2.24 Å (La–O, the film's atom first); contacts within 1.17 times their covalent radii and 0.7 Å of both atoms' shortest: La–O 3.0 per nm² at 2.24–2.44 Å, Pb–Y 2.0 per nm² at 3.53–3.60 Å, Pb–La 1.0 per nm² at 3.55 Å", "structure": {"cell_A": [[0.0, 8.487, 0.0], [-11.735, 0.0, 0.0], [0.0, 0.0, 44.8]], "symbols": "O O O La Y Y La O O O O O O La Y Y La O O O O O O La Y Y La O O O O O O La Y Y La O O O O O O La Y Y La O O O O O O La Y Y La O O O O O O La Y Y La O O O O O O La Y Y La O O O O O O La Y Y La O O O O O O La Y Y La O O O O O O La Y Y La O O O O O O La Y Y La O O O Pb Pb La Pb Pb Pb La Pb Pb Pb La Pb Pb Pb La Pb Pb Pb La Pb Pb Pb La Pb Pb Pb La Pb Pb Pb La Pb Pb Pb La Pb Pb Pb La Pb Pb Pb La Pb Pb Pb La Pb", "substrate_atoms": 120, "positions_from_the_learned_potential_A": [[-0.75, 4.11, 6.77], [-0.75, 0.13, 6.77], [-3.59, 2.12, 7.24], [-5.92, 6.36, 7.42], [-2.77, 0.1, 7.63], [-2.77, 4.14, 7.63], [-11.67, 2.12, 7.72], [-2.29, 6.36, 7.84], [-4.6, 4.88, 8.79], [-4.6, 7.86, 8.79], [-1.86, 3.69, 9.5], [-1.86, 0.55, 9.5], [-5.1, 2.12, 10.18], [-3.07, 6.37, 10.27], [-5.84, 0.01, 10.58], [-5.84, 4.23, 10.59], [-2.85, 2.12, 10.95], [-0.72, 6.37, 10.89], [-4.06, 4.83, 11.79], [-4.06, 7.9, 11.79], [-1.13, 3.66, 12.47], [-1.13, 0.59, 12.47], [-3.7, 2.12, 13.28], [-5.77, 6.37, 13.35], [-2.93, 0.0, 13.65], [-2.93, 4.24, 13.65], [-0.09, 2.12, 13.95], [-2.17, 6.37, 14.01], [-4.74, 4.83, 14.83], [-4.74, 7.9, 14.83], [-1.81, 3.66, 15.51], [-1.81, 0.59, 15.51], [-5.1, 2.12, 16.32], [-3.03, 6.37, 16.38], [-5.87, 0.0, 16.69], [-5.87, 4.24, 16.69], [-2.84, 2.12, 16.99], [-0.76, 6.37, 17.05], [-4.06, 4.83, 17.86], [-4.06, 7.9, 17.86], [-1.13, 3.66, 18.54], [-1.13, 0.59, 18.54], [-3.63, 2.13, 19.39], [-5.78, 6.39, 19.38], [-2.93, 0.0, 19.71], [-2.93, 4.25, 19.73], [-0.18, 2.15, 19.99], [-2.16, 6.37, 20.07], [-4.68, 4.96, 20.94], [-4.81, 7.97, 20.82], [-1.71, 3.55, 21.57], [-1.61, 0.58, 21.57], [-5.04, 2.18, 22.3], [-2.94, 6.45, 22.41], [-5.78, 8.47, 22.76], [-5.77, 4.32, 22.7], [-2.89, 2.01, 23.03], [-0.67, 6.34, 22.91], [-3.79, 4.64, 23.77], [-3.74, 8.31, 23.46], [-6.62, 4.11, 6.77], [-6.62, 0.13, 6.77], [-9.45, 2.12, 7.24], [-0.05, 6.36, 7.42], [-8.63, 0.1, 7.63], [-8.63, 4.14, 7.63], [-5.81, 2.12, 7.72], [-8.16, 6.36, 7.84], [-10.47, 4.88, 8.79], [-10.47, 7.86, 8.79], [-7.73, 3.69, 9.5], [-7.73, 0.55, 9.5], [-10.96, 2.12, 10.18], [-8.94, 6.37, 10.27], [-11.71, 0.01, 10.58], [-11.7, 4.23, 10.59], [-8.71, 2.12, 10.95], [-6.59, 6.37, 10.89], [-9.93, 4.83, 11.79], [-9.93, 7.9, 11.79], [-6.99, 3.66, 12.47], [-6.99, 0.59, 12.47], [-9.56, 2.12, 13.28], [-11.64, 6.37, 13.35], [-8.8, 0.0, 13.65], [-8.8, 4.24, 13.65], [-5.96, 2.12, 13.95], [-8.04, 6.37, 14.01], [-10.61, 4.83, 14.83], [-10.61, 7.9, 14.83], [-7.68, 3.66, 15.51], [-7.68, 0.59, 15.51], [-10.97, 2.12, 16.32], [-8.89, 6.37, 16.38], [0.0, 0.0, 16.69], [0.0, 4.24, 16.69], [-8.71, 2.12, 16.99], [-6.63, 6.37, 17.05], [-9.93, 4.83, 17.86], [-9.93, 7.9, 17.86], [-6.99, 3.66, 18.54], [-6.99, 0.59, 18.54], [-9.58, 2.11, 19.45], [-11.63, 6.36, 19.41], [-8.78, 0.02, 19.73], [-8.79, 4.21, 19.71], [-5.96, 2.09, 20.03], [-8.07, 6.35, 20.11], [-10.77, 4.62, 20.76], [-10.54, 7.92, 21.02], [-7.51, 3.61, 21.52], [-7.59, 0.66, 21.58], [-11.45, 2.1, 23.49], [-8.78, 6.36, 22.41], [-11.63, 8.36, 22.86], [-11.68, 4.32, 22.73], [-8.79, 2.19, 23.01], [-6.6, 6.41, 23.12], [-9.55, 4.36, 23.27], [-9.46, 8.29, 23.81], [-5.18, 7.81, 38.03], [-3.12, 2.31, 38.01], [-2.2, 7.89, 36.18], [-4.15, 5.06, 36.53], [-3.16, 2.25, 34.55], [-5.14, 7.88, 34.55], [-4.15, 5.06, 32.78], [-2.2, 7.89, 32.78], [-5.13, 7.89, 31.0], [-3.18, 2.23, 31.0], [-2.3, 7.9, 29.25], [-4.18, 5.09, 29.34], [-3.18, 2.01, 27.13], [-5.2, 8.0, 27.15], [-4.06, 4.97, 25.95], [-1.99, 7.81, 25.68], [-9.09, 2.16, 38.03], [-7.04, 5.14, 38.01], [-6.11, 2.23, 36.18], [-8.06, 7.89, 36.53], [-7.07, 5.08, 34.55], [-9.05, 2.22, 34.55], [-8.07, 7.89, 32.78], [-6.11, 2.23, 32.78], [-9.04, 2.23, 31.0], [-7.09, 5.06, 31.0], [-6.05, 2.26, 29.13], [-7.98, 7.91, 29.27], [-7.14, 5.12, 27.38], [-8.89, 2.42, 27.28], [-8.37, 7.96, 25.79], [-6.3, 2.24, 25.45], [-1.26, 4.98, 38.03], [-10.95, 7.97, 38.01], [-10.02, 5.06, 36.18], [-0.24, 2.23, 36.53], [-10.98, 7.91, 34.55], [-1.23, 5.05, 34.55], [-0.24, 2.23, 32.78], [-10.02, 5.06, 32.78], [-1.22, 5.06, 31.0], [-11.0, 7.89, 31.0], [-9.98, 5.01, 29.39], [-0.3, 2.22, 29.31], [-11.09, 7.75, 27.64], [-1.13, 5.0, 27.5], [-0.06, 2.1, 25.87], [-10.14, 5.08, 25.77]], "relaxed_positions_A": [[-0.75, 4.11, 6.77], [-0.75, 0.13, 6.77], [-3.59, 2.12, 7.24], [-5.92, 6.36, 7.42], [-2.77, 0.1, 7.63], [-2.77, 4.14, 7.63], [-11.67, 2.12, 7.72], [-2.29, 6.36, 7.84], [-4.6, 4.88, 8.79], [-4.6, 7.86, 8.79], [-1.86, 3.69, 9.5], [-1.86, 0.55, 9.5], [-5.1, 2.12, 10.18], [-3.07, 6.37, 10.27], [-5.84, 0.01, 10.58], [-5.84, 4.23, 10.59], [-2.85, 2.12, 10.95], [-0.72, 6.37, 10.89], [-4.06, 4.83, 11.79], [-4.06, 7.9, 11.79], [-1.13, 3.66, 12.47], [-1.13, 0.59, 12.47], [-3.7, 2.12, 13.28], [-5.77, 6.37, 13.35], [-2.93, 0.0, 13.65], [-2.93, 4.24, 13.65], [-0.09, 2.12, 13.95], [-2.17, 6.37, 14.01], [-4.74, 4.83, 14.83], [-4.74, 7.9, 14.83], [-1.81, 3.66, 15.51], [-1.81, 0.59, 15.51], [-5.1, 2.12, 16.32], [-3.03, 6.37, 16.38], [-5.87, 0.0, 16.69], [-5.87, 4.24, 16.69], [-2.84, 2.12, 16.99], [-0.76, 6.37, 17.05], [-4.06, 4.83, 17.86], [-4.06, 7.9, 17.86], [-1.13, 3.66, 18.54], [-1.13, 0.59, 18.54], [-3.63, 2.13, 19.36], [-5.78, 6.39, 19.41], [-2.93, 0.02, 19.73], [-2.93, 4.24, 19.74], [-0.17, 2.14, 20.02], [-2.17, 6.38, 20.04], [-4.69, 4.92, 20.92], [-4.82, 7.99, 20.81], [-1.7, 3.56, 21.56], [-1.6, 0.58, 21.56], [-5.01, 2.17, 22.3], [-2.93, 6.44, 22.42], [-5.76, 8.5, 22.77], [-5.75, 4.3, 22.72], [-2.87, 2.02, 23.05], [-0.64, 6.34, 22.84], [-3.78, 4.62, 23.76], [-3.74, 8.31, 23.45], [-6.62, 4.11, 6.77], [-6.62, 0.13, 6.77], [-9.45, 2.12, 7.24], [-0.05, 6.36, 7.42], [-8.63, 0.1, 7.63], [-8.63, 4.14, 7.63], [-5.81, 2.12, 7.72], [-8.16, 6.36, 7.84], [-10.47, 4.88, 8.79], [-10.47, 7.86, 8.79], [-7.73, 3.69, 9.5], [-7.73, 0.55, 9.5], [-10.96, 2.12, 10.18], [-8.94, 6.37, 10.27], [-11.71, 0.01, 10.58], [-11.7, 4.23, 10.59], [-8.71, 2.12, 10.95], [-6.59, 6.37, 10.89], [-9.93, 4.83, 11.79], [-9.93, 7.9, 11.79], [-6.99, 3.66, 12.47], [-6.99, 0.59, 12.47], [-9.56, 2.12, 13.28], [-11.64, 6.37, 13.35], [-8.8, 0.0, 13.65], [-8.8, 4.24, 13.65], [-5.96, 2.12, 13.95], [-8.04, 6.37, 14.01], [-10.61, 4.83, 14.83], [-10.61, 7.9, 14.83], [-7.68, 3.66, 15.51], [-7.68, 0.59, 15.51], [-10.97, 2.12, 16.32], [-8.89, 6.37, 16.38], [0.0, 0.0, 16.69], [0.0, 4.24, 16.69], [-8.71, 2.12, 16.99], [-6.63, 6.37, 17.05], [-9.93, 4.83, 17.86], [-9.93, 7.9, 17.86], [-6.99, 3.66, 18.54], [-6.99, 0.59, 18.54], [-9.57, 2.11, 19.44], [-11.64, 6.37, 19.45], [-8.78, 0.02, 19.73], [-8.79, 4.21, 19.73], [-5.96, 2.1, 20.04], [-8.09, 6.36, 20.1], [-10.78, 4.6, 20.74], [-10.55, 7.99, 21.0], [-7.48, 3.61, 21.5], [-7.58, 0.65, 21.55], [-11.48, 2.11, 23.48], [-8.75, 6.38, 22.43], [-11.61, 8.36, 22.89], [-11.68, 4.32, 22.74], [-8.79, 2.17, 22.97], [-6.57, 6.41, 23.09], [-9.54, 4.37, 23.22], [-9.45, 8.29, 23.79], [-5.18, 7.8, 38.04], [-3.13, 2.3, 38.02], [-2.2, 7.88, 36.18], [-4.15, 5.05, 36.54], [-3.16, 2.24, 34.56], [-5.15, 7.87, 34.56], [-4.16, 5.05, 32.78], [-2.2, 7.88, 32.78], [-5.14, 7.88, 31.01], [-3.18, 2.22, 31.01], [-2.26, 7.9, 29.28], [-4.17, 5.08, 29.34], [-3.18, 2.04, 27.22], [-5.18, 7.94, 27.33], [-4.07, 4.99, 25.95], [-2.06, 7.86, 25.68], [-9.09, 2.14, 38.04], [-7.04, 5.13, 38.02], [-6.12, 2.22, 36.18], [-8.07, 7.88, 36.54], [-7.07, 5.07, 34.56], [-9.06, 2.21, 34.56], [-8.07, 7.88, 32.78], [-6.11, 2.22, 32.78], [-9.05, 2.22, 31.01], [-7.09, 5.05, 31.01], [-6.06, 2.24, 29.17], [-8.03, 7.89, 29.3], [-7.14, 5.09, 27.43], [-8.94, 2.37, 27.39], [-8.35, 7.94, 25.82], [-6.33, 2.24, 25.53], [-1.27, 4.97, 38.04], [-10.95, 7.96, 38.02], [-10.03, 5.05, 36.18], [-0.24, 2.22, 36.54], [-10.99, 7.89, 34.56], [-1.24, 5.04, 34.56], [-0.25, 2.22, 32.78], [-10.03, 5.05, 32.78], [-1.23, 5.05, 31.01], [-11.0, 7.88, 31.01], [-10.0, 5.03, 29.38], [-0.29, 2.23, 29.33], [-11.11, 7.75, 27.55], [-1.14, 5.0, 27.48], [-0.09, 2.12, 25.89], [-10.06, 5.04, 25.76]], "largest_force_eV_per_A": 0.027}, "notes_on_the_results": {"warnings": ["The joined cell has rearranged, moving an atom of O in LaYO₃ by 1.2 Å, and another search could end elsewhere."]}, "run_times": ["structure search with the learned potential PET-MAD and D3 (168 atoms): 187 s on 16 vCPUs (AMD EPYC).", "r²SCAN+rVV10 potentials and edges of a bulk crystal in our DFT code (20 atoms): 8 s on 16 vCPUs (AMD EPYC).", "HSE06 band edges of a bulk crystal in our DFT code (20 atoms): 29 s on 60 vCPUs (AMD EPYC).", "r²SCAN+rVV10 relaxation of a slab in our DFT code, 7 runs (48 to 168 atoms): 35 to 1,293 s each on 16 vCPUs (AMD EPYC, Intel Xeon).", "r²SCAN+rVV10 single point of a slab in our DFT code, 3 runs (168 atoms): 246 to 437 s each on 60 vCPUs (AMD EPYC, Intel Xeon).", "r²SCAN+rVV10 single point of a slab in our DFT code, 4 runs (48 to 120 atoms): 56 to 178 s each on 16 vCPUs (Intel Xeon)."]}